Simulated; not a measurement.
{"formula": "LaRhPtAs2", "space_group": "P4/nmm", "property": "orbital make-up of the electronic states", "method": {"name": "r²SCAN, with Löwdin's projections of the states", "program": "our DFT code", "known_error": "In our tests on 61 crystals, our DFT code and VASP agreed within 0.05 eV on a centre and 1 point on a share nine times in ten, but another choice of orbitals often changes a share by 10 to 60% of itself, and typically moves a centre by 0.1 eV, or by 0.3 for an early metal's d and 0.7 for a metal's p."}, "notes": ["Our DFT code projects the states on free atoms' orbitals, made orthogonal by Löwdin's method, and our own script averages over energy, so counts and shares are approximate.", "A shell's centre is the mean energy of the middle 80% of its filled states, over all its element's atoms, and its marks are the means around their 10% and 90% points. Its count includes its share of the bonds, so a formally empty shell has one too.", "Energies are from the Fermi level, and states are counted down to −12 eV, or −17 for La 5d, As 4s and As 4p. A shell may have gaps between its marks, so its centre is a mean and needn't be a level. Weight in a distant band can pull a mark far out, and the centre too.", "Densities of states are of both spins, and are converged to about 5%, except beside narrow peaks and in dips. Those at the Fermi level are averaged over about 0.1 eV, so beside a steep edge they take in its tail.", "The rest of the states lies in shells that aren't named, such as most elements' outer s, or in no orbital, as between the atoms. Most metals' empty p shells aren't projected on, so their neighbours' counts and shares take in part of that weight.", "The d shell of La is wide enough to take in part of the neighbours' states, so its weight in the filled states and at the Fermi level can be too high.", "The f shell of La is empty in the free atom, so its count is mixed in from other states, and its weight in the filled states and at the Fermi level depends much on the projection.", "These states are calculated without spin–orbit coupling, which would split Pt 5d.", "The remaining notes are on the crystal's structure and ground state.", "The magnetic orders were compared without spin–orbit coupling, which is strong on Rh, and can change which is lowest.", "r²SCAN can give a metal moments that are too large, or that the real one lacks, and can choose the wrong order."], "caution": "The crystal's structure or ground state is in some doubt; see the notes after the results.", "values": {"filled_shells": {"La 5d": {"electrons_per_atom": 2.1, "centre_eV": -2.92, "lower_mark_eV": null, "upper_mark_eV": -0.4}, "La 4f": {"electrons_per_atom": 0.2, "centre_eV": -2.01, "lower_mark_eV": -5.2, "upper_mark_eV": -0.2}, "Pt 5d": {"electrons_per_atom": 8.8, "centre_eV": -4.24, "lower_mark_eV": -6.2, "upper_mark_eV": -2.0}, "Rh 4d": {"electrons_per_atom": 8.3, "centre_eV": -2.72, "lower_mark_eV": -4.9, "upper_mark_eV": -1.0}, "As 4s": {"electrons_per_atom": 1.6, "centre_eV": -11.79, "lower_mark_eV": -13.2, "upper_mark_eV": -5.1}, "As 4p": {"electrons_per_atom": 3.5, "centre_eV": -4.38, "lower_mark_eV": -6.8, "upper_mark_eV": -1.0}}, "states_at_the_fermi_level_per_eV_per_atom": 0.3, "mean_states_per_eV_per_atom_in_ranges_from_the_fermi_level": {"−1.5 to 0 eV": 0.51, "−0.3 to 0 eV": 0.56, "0 to 0.3 eV": 0.26, "0 to 1.5 eV": 0.4}, "shares_at_the_fermi_level_percent": {"Rh 4d": 29, "As 4p": 28, "La 5d": 18, "Pt 5d": 10, "As 4s": 4, "La 4f": 4, "the rest": 7}, "states_at_the_fermi_level_per_eV_per_atom_of_its_element": {"La 5d": 0.27, "La 4f": 0.056, "Pt 5d": 0.15, "Rh 4d": 0.45, "As 4s": 0.03, "As 4p": 0.21}}, "structure": {"origin_choice": 2, "cell": {"a": 4.378, "c": 10.049}, "sites": [["La", "2c", 0.25, 0.25, 0.2465], ["Pt", "2c", 0.25, 0.25, 0.6226], ["Rh", "2a", 0.75, 0.25, 0], ["As", "2b", 0.75, 0.25, 0.5], ["As", "2c", 0.25, 0.25, 0.8713]], "relaxed_in": "r²SCAN", "starting_structure": "a guess, made by putting other elements into a known structure and scaling its cell"}, "ground_state": {"method": "r²SCAN", "program": "our DFT code", "energy_above_hull_meV_per_atom": 58, "magnetic_order": "antiferromagnetic", "kind_of_order_is_decided_in_this_method": false}, "notes_on_the_results": {"notes": ["Part of La 5d lies far down, among the s bands, which pull its lower mark down to −8.9 eV, so that isn't given as a value.", "Within 1.5 eV of the Fermi level the density of states, per eV and atom and averaged over about 0.1 eV, is highest (0.73) at −0.35 eV. It stays above half of that from −0.68 to −0.03 eV. Within 1.5 eV of the Fermi level it is lowest (0.26) at +0.15 eV.", "The remaining notes are on the crystal's structure and ground state.", "The magnetic order is undecided, since the lowest states are too close to rank with confidence."]}, "run_times": {"this_property": ["Our DFT code, r²SCAN single point with density of states (20 atoms, 192 k-points, 900-point k-mesh for the density of states, spin-polarised): 73 s on 16 vCPUs (AMD EPYC)."]}}